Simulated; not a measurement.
{"property": "nucleation of a metal on a surface: a small cluster", "metal": "Mg", "atoms": 3, "substrate": "monolayer 1T-SnS₂", "series": ["Mg clusters on monolayer 1T-SnS₂, by the number of atoms", "Clusters of 3 atoms on monolayer 1T-SnS₂, by the metal", "Clusters of 3 Mg atoms, by the substrate"], "slab": "It's one free-standing layer. Its cell has 48 atoms.", "method": "Plane-wave PAW DFT, with a dipole correction, a 2×2 k-mesh and 0.03 eV of Gaussian smearing, from which the energies are extrapolated to none. r²SCAN+rVV10 (cutoff 450 eV) chose the structures. PBEsol (420 eV) and rev-vdW-DF2 (420 eV) relaxed those again wherever they give a value, with no wider search. Each of these has its own lattice constant. In the DFT code each final energy had a search for lower electronic states with collinear spins, which doesn't try every magnetic order. There is no spin–orbit, zero-point or thermal term, and no vibrations were calculated. The free atom is in each method's lowest state, which needn't be the real atom's.", "search": "The learned potentials PET-MAD-S v1.6.0 and PET-OMat-S v1.0.0 (with D3) and a third one relaxed 530 random, grown and altered starts, and any that split or came within 4.3 Å of its periodic image was dropped. r²SCAN+rVV10 at 450 eV on a 1×1 k-mesh shifted off Γ began to relax 8 of their low structures, and went on with 2, of which 1 had the full settings. A potential also chose some of the relaxations' steps, but every structure here ends on DFT's own forces (at most 0.06 eV/Å, or 0.08 in the other relaxed methods).", "definitions": "On the learned potentials most of this metal's clusters break bonds of this surface, so flat and heaped ones aren't compared. The energies are of the lowest structure that was met by relaxing clusters onto the surface, and include any reaction, so the binding against free atoms is only a lower bound. A positive binding is a gain.", "known_errors": "This method missed our own marks against measurements. In r²SCAN+rVV10, dimers' binding on metals had a median error of 47% (0.09 eV; always guessing the measured median gives 34%), too strong in 6 of 14, with the right sign in 10 of 11 changes over 0.1 eV. Lone atoms' binding, nearly all on metals, had a median error of 26% (0.53 eV; always guessing the measured median gives 15%), too strong in 21 of 26, with the right sign in 48 of 62 changes over 0.1 eV. Whether the flat cluster of six is the lower gave the observed wetting in 50 of 59 pairs, and wrongly said 'wets' in 9 and 'does not wet' in 0, while guessing that metals alone are wetted gets 50. No nitride, silica or passivated face was among these. A search of twice the effort from another seed, on 5 random pairs of this sort, ended over 0.1 eV lower for 3 of 10 structures and as much higher for 1 (by at most 0.6 eV, or 4% of that one's binding against free atoms).", "doubts": ["Some of these results are doubtful; see the notes after them."], "energies_eV": {"binding per atom, against lone adatoms": {"r²SCAN+rVV10": 0.73, "PBEsol": 0.6, "rev-vdW-DF2": 0.57}, "energy per atom over the bulk metal": {"r²SCAN+rVV10": -1.27, "PBEsol": -1.15, "rev-vdW-DF2": -1.42}, "binding per atom, against free atoms": {"r²SCAN+rVV10": 3.08, "PBEsol": 2.86, "rev-vdW-DF2": 2.79}}, "agreement_on_the_sign": {"binding per atom, against lone adatoms": "all 3 methods agree"}, "structures_in_r²SCAN+rVV10": {"surface_cell_ang": [[14.62, 0.0], [7.31, 12.66]], "lowest": {"shape": "planar", "distances_between_neighbours_ang": [3.54, 3.54, 3.54], "each_atom's_nearest_in_the_slab_ang": ["S 2.37, S 2.44, S 2.44", "S 2.37, S 2.44, S 2.44", "S 2.37, S 2.44, S 2.44"], "heights_over_the_clean_slab's_highest_atom_but_H_ang": [0.67, 0.67, 0.67], "slab_bonds_parted": {"S–Sn": 3}, "largest_move_of_a_slab_atom_but_H_ang": 1.87, "bader_charge_e": 4.97, "atoms'_Hirshfeld_moments_muB": [0.0, 0.0, 0.0], "moment_of_the_cell_muB": 0.0, "highest_filled_and_lowest_empty_level_on_the_mesh_from_the_vacuum_eV": [-5.87, -4.74], "binding_within_the_cluster_lifted_off_and_frozen_eV": 0.54, "binding_of_that_frozen_cluster_to_the_slab_eV": 8.71, "distance_to_its_periodic_image_ang": 11.1, "atoms_from_its_middle_ang": ["Mg -1.77 -1.02 0.00", "Mg 0.00 2.04 0.00", "Mg 1.77 -1.02 0.00"], "nearest_slab_atoms_ang": ["S 0.00 0.00 1.20", "S 3.84 0.14 -0.54", "S 2.04 3.26 -0.54", "S -1.80 -3.40 -0.54", "S -2.04 3.26 -0.54", "S -3.84 0.14 -0.54", "S 1.80 -3.40 -0.54", "Sn 0.00 1.97 -2.84", "Sn -1.70 -0.98 -2.84", "Sn 1.70 -0.98 -2.84"]}}, "lone_adatom": {"binding_against_the_free_atom_eV": {"r²SCAN+rVV10": 2.36, "PBEsol": 2.26, "rev-vdW-DF2": 2.22}, "in_r²SCAN+rVV10": {"each_atom's_nearest_in_the_slab_ang": ["S 2.42, S 2.42, S 2.42, Sn 2.73"], "heights_over_the_clean_slab's_highest_atom_but_H_ang": [0.52], "largest_move_of_a_slab_atom_but_H_ang": 0.75, "bader_charge_e": 1.66, "atoms'_Hirshfeld_moments_muB": [0.0], "moment_of_the_cell_muB": 0.0, "highest_filled_and_lowest_empty_level_on_the_mesh_from_the_vacuum_eV": [-5.6, -4.85]}}, "free_atom's_unpaired_electrons": {"r²SCAN+rVV10": 0.0, "PBEsol": 0.0, "rev-vdW-DF2": 0.0, "HSE06+D3(BJ)": 0.0}, "bulk_metal_cohesive_energy_eV": {"r²SCAN+rVV10": 1.82, "PBEsol": 1.72, "rev-vdW-DF2": 1.37}, "clean_slab_in_r²SCAN+rVV10": {"band_edges_from_the_vacuum_on_a_3x3_mesh_through_Gamma_eV": [-7.12, -5.16]}, "other_runs": "Those of the lone adatom, the clean slab and the other references are in this pair's record of two atoms, and each smaller cluster's in its own.", "notes_on_the_results": {"doubts": ["On the learned potentials, bonds of the slab parted under 81% of the clusters of four that were let down on it. Such structures are many, so a lower one may well have been missed, for the lone adatom too."]}, "run_times": ["relaxations with a learned potential, and not DFT, 2 runs (51 atoms): 10 to 23 s each on one shared H100.", "search for a cluster's structures on the learned potential PET-MAD-S v1.6.0 (51 atoms): 468 s on 8 vCPUs (Intel Xeon).", "search for a cluster's structures on the learned potential PET-OMat-S v1.0.0 (51 atoms): 435 s on 8 vCPUs (AMD EPYC).", "r²SCAN+rVV10 points of a first look at a cluster, in the DFT code, 6 runs (51 atoms): 10 to 12 s each on one H100.", "r²SCAN+rVV10 points of a first look at a cluster (first steps chosen on PET-OMat-S v1.0.0, corrected to them), in the DFT code, 2 runs (51 atoms): 16 s each on one H100.", "r²SCAN+rVV10 points that relax a cluster, in the DFT code (51 atoms): 8 s on one H100.", "r²SCAN+rVV10 points that relax a cluster (first steps chosen on PET-OMat-S v1.0.0, corrected to them), in the DFT code (51 atoms): 20 s on one H100.", "r²SCAN+rVV10 points that relax a cluster, with the search for lower states, in the DFT code (51 atoms): 15 s on one H100.", "PBEsol points that relax a cluster, with the search for lower states, in the DFT code (51 atoms): 24 s on one H100.", "rev-vdW-DF2 points that relax a cluster, with the search for lower states, in the DFT code (51 atoms): 15 s on one H100.", "r²SCAN+rVV10 single points of a cluster lifted off its slab, with the search for lower states, in the DFT code (3 atoms): 10 s on one H100."]}